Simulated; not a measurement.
{"subject": "Segregation of Ni to the (11-23)[1-100] symmetric tilt boundary of Ru (hcp)", "series": ["Guests at the (11-23)[1-100] symmetric tilt boundary of Ru (hcp), in which the guest changes", "Ni at the grain boundaries of Ru (hcp), in which the boundary changes", "Ni at the (11-23)[1-100] symmetric tilt boundary of hcp metals, in which the host changes"], "method": "Plane-wave PAW r²SCAN, at a cutoff of 480 eV, with no spin–orbit coupling, zero-point energy or entropy. The periodic cell has 156 sites and one guest for every 0.83 nm² of the boundary, 9.2 Å from its images. Its size is fixed, and its second boundary, whose atoms are held, is 13.0 Å away. The learned potential PET-MAD proposed forms at the boundary from 23 starts. r²SCAN relaxed 6 of those forms, mostly the likeliest to be lowest. The perfect crystal, in a cell of 96 sites, was searched likewise. The starts had the guest both on sites and in holes, and an atom that it replaces goes to the perfect crystal. A guest beside a vacancy wasn't tried, and a large one may lie lower there. Relaxations ran to 0.015 eV/Å, looser than the program's default, on 4 k-points with a Gaussian smearing of 0.25 eV. Each energy is a single point on 25 k-points, at a smearing of 0.15 eV, with a search for lower electronic states, extrapolated to no smearing. In those the program solves a few k-points and interpolates to the rest, which isn't its default, and the search's trials take a coarser mesh. The other cells' meshes are about as dense. The other methods are such single points on r²SCAN's lowest structures, scaled to their own volume of Ru: PBEsol (360 eV, lengths × 0.9954) and RPBE (360 eV, lengths × 1.0116). Neighbours are an element's atoms up to 1.25 times as far as its nearest. A segregation energy is a form's energy less that of the guest's lowest form in the perfect crystal, so a negative one means that the boundary binds it. Whether the guest would dissolve or precipitate isn't tested.", "known_errors": "In our tests on 14 cases in metals, twice the area moved the lowest segregation energy by 0.04 eV on average (6% of the mean size, and at most 0.20 eV), and the change in the work of separation by 0.05 eV on average (5% of the mean size, and at most 0.39 eV). Harder searches on other potentials found a form over 0.05 eV lower, in the bulk or at the boundary, in none of 40 random cases, and on the faces in 1 of 40.", "lab_check": "This sort missed its lab check, of segregation energies in metals. Differences between guests' enthalpies in one metal were off by 0.43 eV, or 139% of their measured size. The median of three of our higher-energy boundaries stood for a polycrystal. Ours is the lowest site's energy at 0 K, while a measurement is made hot, and averages over many sites.", "clean_boundary": {"method": "r²SCAN", "crystal": "hcp", "disorientation_deg": 87.18, "energy_J_m2": 1.886, "excess_volume_A": 0.29, "work_of_separation_J_m2": 5.13, "roomiest_hole_radius_A": 2.09, "roomiest_hole_radius_in_the_bulk_A": 1.89, "repeat_in_coincidence_cells": 1, "found_by": "A search of 1,621 trials on interatomic potentials, ranked by the learned PET-MAD, varied the grains' slide, the boundary's number of atoms and its repeat, at the crystal's composition. r²SCAN relaxed the lowest candidates, and this is the lowest of those that ended soundly, or the simplest that ties with it."}, "in_the_perfect_crystal": [{"form": "in place of Ru", "r²SCAN": {"site_without_the_guest": {"neighbours": "12 Ru at a mean 2.67 Å", "Voronoi_volume_A3": 13.5}, "guest_to_neighbours_A": {"Ru": [2.63, 2.63, 2.63, 2.63, 2.63, 2.63, 2.69, 2.69, 2.69, 2.69, 2.69, 2.7]}, "guest_Voronoi_volume_A3": 13.3, "largest_move_of_the_host_A": 0.02, "guest_Bader_charge_e": 0.01, "guest_Hirshfeld_moment_muB": 0.0}, "PBEsol": {"guest_Hirshfeld_moment_muB": 0.0}, "RPBE": {"guest_Hirshfeld_moment_muB": 0.0}}], "at_the_boundary": [{"form": "in place of Ru, 1.2 Å from the plane", "such_places_per_nm2": 7.26, "r²SCAN": {"site_without_the_guest": {"neighbours": "10 Ru at a mean 2.65 Å", "Voronoi_volume_A3": 14.2}, "guest_to_neighbours_A": {"Ru": [2.43, 2.54, 2.55, 2.56, 2.57, 2.6, 2.63, 2.65, 2.65, 3.04]}, "guest_Voronoi_volume_A3": 13.8, "largest_move_of_the_host_A": 0.09, "guest_Bader_charge_e": -0.01, "guest_Hirshfeld_moment_muB": 0.0, "segregation_energy_eV": -0.38}, "PBEsol": {"guest_Hirshfeld_moment_muB": 0.0}, "RPBE": {"guest_Hirshfeld_moment_muB": 0.0}}, {"form": "in place of Ru, 0.6 Å from the plane", "such_places_per_nm2": 7.26, "r²SCAN": {"site_without_the_guest": {"neighbours": "10 Ru at a mean 2.67 Å", "Voronoi_volume_A3": 14.6}, "guest_to_neighbours_A": {"Ru": [2.5, 2.51, 2.51, 2.54, 2.59, 2.63, 2.7, 2.71, 2.74, 2.81]}, "guest_Voronoi_volume_A3": 14.2, "largest_move_of_the_host_A": 0.08, "guest_Bader_charge_e": 0.02, "guest_Hirshfeld_moment_muB": 0.0, "segregation_energy_eV": -0.34}}, {"form": "in place of Ru, 1.7 Å from the plane", "such_places_per_nm2": 7.26, "r²SCAN": {"site_without_the_guest": {"neighbours": "11 Ru at a mean 2.66 Å", "Voronoi_volume_A3": 13.8}, "guest_to_neighbours_A": {"Ru": [2.5, 2.55, 2.58, 2.59, 2.61, 2.62, 2.62, 2.62, 2.62, 2.7, 2.96]}, "guest_Voronoi_volume_A3": 13.4, "largest_move_of_the_host_A": 0.1, "guest_Bader_charge_e": 0.01, "guest_Hirshfeld_moment_muB": 0.0, "segregation_energy_eV": -0.31}}, {"form": "in place of Ru, on the plane (the roomiest site)", "such_places_per_nm2": 3.63, "r²SCAN": {"site_without_the_guest": {"neighbours": "12 Ru at a mean 2.77 Å", "Voronoi_volume_A3": 15.4}, "guest_to_neighbours_A": {"Ru": [2.61, 2.61, 2.66, 2.66, 2.77, 2.77, 2.78, 2.79, 2.79, 2.79, 2.93, 2.93]}, "guest_Voronoi_volume_A3": 15.2, "largest_move_of_the_host_A": 0.07, "guest_Bader_charge_e": 0.05, "guest_Hirshfeld_moment_muB": 0.0, "segregation_energy_eV": -0.29}}, {"form": "in place of Ru, 3.1 Å from the plane", "such_places_per_nm2": 7.26, "r²SCAN": {"site_without_the_guest": {"neighbours": "12 Ru at a mean 2.68 Å", "Voronoi_volume_A3": 13.6}, "guest_to_neighbours_A": {"Ru": [2.57, 2.61, 2.61, 2.61, 2.62, 2.63, 2.65, 2.69, 2.7, 2.72, 2.74, 2.76]}, "guest_Voronoi_volume_A3": 13.3, "largest_move_of_the_host_A": 0.1, "guest_Bader_charge_e": 0.01, "guest_Hirshfeld_moment_muB": 0.0, "segregation_energy_eV": -0.2}}, {"form": "in place of Ru, 3.6 Å from the plane (the tightest site)", "such_places_per_nm2": 7.26, "r²SCAN": {"site_without_the_guest": {"neighbours": "12 Ru at a mean 2.67 Å", "Voronoi_volume_A3": 13.4}, "guest_to_neighbours_A": {"Ru": [2.59, 2.61, 2.61, 2.62, 2.64, 2.64, 2.65, 2.66, 2.66, 2.67, 2.74, 2.75]}, "guest_Voronoi_volume_A3": 13.2, "largest_move_of_the_host_A": 0.05, "guest_Bader_charge_e": 0.01, "guest_Hirshfeld_moment_muB": 0.0, "segregation_energy_eV": -0.18}}], "lowest_form": {"segregation_energy_eV": {"r²SCAN": -0.38, "PBEsol": -0.41, "RPBE": -0.36}, "agreement": "The methods agree on the sign. In r²SCAN, PBEsol and RPBE the boundary binds the guest. They span 0.05 eV, or 12% of the largest."}, "cohesion": {"method": "The cell is parted at the weakest cut that was found for the clean boundary (others may be as weak) by 13 Å of vacuum, with a dipole correction, and relaxed. The change in the work of separation is the guest's energy on the faces less that in its lowest form at the boundary (Rice and Wang's measure), so a positive one strengthens it and a negative one embrittles it. This is ideal brittle parting, with no plasticity, and it matters only as far as the guest gathers there. r²SCAN relaxed 3 of the potential's forms on the faces.", "lab_check": "This sort passed its lab check, of the sign of a guest's effect on cohesion in metals. Most of those measurements are loose, and the size of the change is unchecked.", "doubts": ["Some of these results are doubtful; see the notes after them."], "with_the_guest_in_its_lowest_form_on_or_just_under_either_face": {"form": "added, 0.4 Å beyond the outermost plane of a face", "r²SCAN": {"guest_to_neighbours_A": {"Ru": [2.43, 2.49, 2.51, 2.58, 2.6, 2.66]}, "largest_move_of_the_host_A": 0.07, "guest_Bader_charge_e": -0.03, "guest_Hirshfeld_moment_muB": 0.13, "change_in_work_function_eV": 0.08, "segregation_energy_eV": -0.89}, "PBEsol": {"guest_Hirshfeld_moment_muB": 0.0}, "RPBE": {"guest_Hirshfeld_moment_muB": 0.0}, "change_in_work_of_separation_eV_per_guest": {"r²SCAN": -0.5, "PBEsol": -0.56, "RPBE": -0.54}, "at_this_coverage": {"r²SCAN": {"J_m2": -0.1, "percent_of_the_clean_work": -1.9}}, "agreement": "The methods agree on the sign. In r²SCAN, PBEsol and RPBE it lowers the work of separation of the boundary. They span 0.06 eV, or 11% of the largest."}, "with_the_guest_left_where_that_cut_finds_it": {"form": "in place of Ru, 0.5 Å beneath the outermost plane of a face, though open to the vacuum", "r²SCAN": {"site_without_the_guest": {"neighbours": "7 Ru at a mean 2.61 Å"}, "guest_to_neighbours_A": {"Ru": [2.46, 2.54, 2.54, 2.6, 2.62, 2.63, 2.65]}, "largest_move_of_the_host_A": 0.04, "guest_Bader_charge_e": 0.0, "guest_Hirshfeld_moment_muB": 0.29, "change_in_work_function_eV": -0.03, "segregation_energy_eV": -0.8}, "PBEsol": {"guest_Hirshfeld_moment_muB": 0.0}, "RPBE": {"guest_Hirshfeld_moment_muB": 0.0}, "change_in_work_of_separation_eV_per_guest": {"r²SCAN": -0.42, "PBEsol": -0.42, "RPBE": -0.42}, "at_this_coverage": {"r²SCAN": {"J_m2": -0.08, "percent_of_the_clean_work": -1.6}}, "agreement": "The methods agree on the sign. In r²SCAN, PBEsol and RPBE it lowers the work of this parting, which isn't the easiest. They span 0.00 eV, or 0% of the largest."}, "notes_on_the_results": {"doubts": ["In r²SCAN, on the faces, the cell without the guest is magnetic, which may be an artefact."]}}, "structure": {"about": "The lowest form at the boundary, relaxed in r²SCAN, in Å, from the guest outwards. The boundary is normal to z.", "cell": [[7.025, -5.884, 0.0], [7.025, 5.884, 0.0], [0.0, 0.0, 26.038]], "atoms": "Ni 0.00 0.00 0.00; Ru 0.32 0.00 2.41; Ru -0.79 0.66 -2.32; Ru 1.51 1.62 -1.26; Ru -0.01 -1.81 -1.81; Ru 2.31 -0.84 -0.74; Ru -0.93 -2.33 0.68; Ru -2.36 -0.85 -0.78; Ru -2.08 1.00 1.30; Ru -0.79 2.50 -0.42; Ru 2.55 1.01 1.31; Ru 1.32 -2.40 1.87; Ru 1.55 -0.27 -3.25; Ru 1.55 -3.37 -0.41; Ru -3.15 1.61 -1.27; Ru 1.39 3.49 0.68; Ru -1.98 -0.86 3.29; Ru 1.14 2.49 2.95; Ru -1.04 3.49 1.86; Ru 0.00 3.14 -2.80; Ru -1.17 1.60 3.82; Ru 2.71 -0.86 3.30; Ru 3.72 -2.38 0.69; Ru -0.79 -1.21 -4.26; Ru -0.80 -4.26 -1.28; Ru -3.37 -2.40 1.86; Ru -3.14 -0.27 -3.27; Ru 3.88 0.65 -2.31; Ru -2.34 -2.75 -2.80; Ru 2.34 -2.75 -2.80; Ru -4.64 0.01 0.07; Ru 3.90 2.49 -0.40; Ru -1.21 -3.39 2.95; Ru 0.36 -1.81 4.33; Ru 4.75 0.01 0.07; Ru 0.00 1.27 -4.74; Ru 2.32 2.20 -3.75; Ru -2.36 2.21 -3.76; Ru 1.15 0.64 4.84; Ru -4.37 0.01 2.47; Ru 0.15 -4.86 1.26; Ru 0.00 5.04 -0.76; Ru -3.52 2.48 2.94; Ru -0.01 -3.67 -3.75; Ru 4.66 -1.81 -1.79; Ru -4.68 -1.81 -1.80; Ru 3.50 1.61 3.84; Ru 4.98 0.00 2.49; Ru 1.16 -4.27 3.82; Ru 1.55 -2.14 -5.23; Ru 3.90 -1.21 -4.25; Ru -1.19 -0.27 5.80; Ru -5.48 0.65 -2.32; Ru 0.36 5.03 3.29; Ru -3.53 0.64 4.87; Ru 2.34 0.34 -5.72; Ru -2.34 0.34 -5.72; Ru 0.36 3.13 5.34; Ru -1.97 4.07 4.35; Ru -1.99 -2.75 5.35; Ru -4.32 -1.81 4.35; Ru -3.14 -2.14 -5.23; Ru -0.79 3.74 -5.23; Ru 2.70 -2.76 5.34; Ru -0.01 -0.60 -6.71; Ru 4.68 1.26 -4.74; Ru 3.49 -0.28 5.81; Ru -4.69 1.27 -4.74; Ru -1.97 2.19 6.30; Ru -0.78 -3.06 -6.21; Ru 1.56 2.81 -6.21; Ru 1.14 -1.22 6.79; Ru -5.47 -1.21 -4.25; Ru 6.23 -0.26 -3.26; Ru 2.71 2.19 6.30; Ru 0.37 -3.69 6.30; Ru 0.36 1.26 7.28; Ru -0.79 1.87 -7.20; Ru -3.13 2.82 -6.21; Ru 5.84 0.64 4.86; Ru -3.54 -1.22 6.80; Ru 0.00 -5.55 -5.72; Ru -1.19 -2.14 7.78; Ru -2.33 -1.53 -7.66; Ru 2.35 -1.53 -7.66; Ru 4.68 -0.59 -6.71; Ru -4.69 -0.59 -6.71; Ru -5.88 -0.27 5.81; Ru -1.20 4.67 6.80; Ru 1.55 0.96 -8.15; Ru 1.56 -4.01 -7.20; Ru 3.90 1.87 -7.20; Ru -1.99 0.33 8.27; Ru -4.33 1.26 7.29; Ru 2.70 0.33 8.27; Ru 1.15 3.74 7.78; Ru -3.13 0.96 -8.15; Ru 3.49 -2.14 7.78; Ru 0.01 4.36 -7.66; Ru 5.04 1.26 7.29; Ru 0.00 -2.47 -8.66; Ru -0.79 -0.01 -9.19; Ru -1.20 2.81 8.76; Ru 0.36 -0.60 9.25; Ru 1.14 -3.07 8.76; Ru -0.79 -4.92 -8.15; Ru 2.34 3.41 -8.66; Ru -2.34 3.41 -8.66; Ru 3.48 2.81 8.76; Ru 0.36 -5.55 8.27; Ru 3.89 -0.01 -9.18; Ru 1.14 1.87 9.74; Ru 0.01 2.45 -9.71; Ru 1.57 -0.89 -10.06; Ru -4.32 -0.60 9.25; Ru -1.99 -1.53 10.21; Ru -3.54 1.87 9.75; Ru 5.05 -0.60 9.25; Ru -2.33 -3.43 -9.71; Ru 2.35 -3.43 -9.71; Ru -3.11 -0.89 -10.06; Ru -1.20 -4.02 9.75; Ru 2.69 -1.53 10.21; Ru -5.47 -0.01 -9.18; Ru -1.20 0.96 10.69; Ru -2.27 1.60 -10.54; Ru 2.41 1.60 -10.54; Ru 0.35 4.35 10.21; Ru -0.77 5.00 -10.06; Ru 3.49 0.96 10.69; Ru -0.95 -1.90 -11.17; Ru 0.07 -4.29 -10.54; Ru 0.36 -2.47 11.21; Ru 0.18 0.58 -11.75; Ru 1.15 -0.01 11.73; Ru -1.98 3.41 11.21; Ru 3.73 -1.90 -11.17; Ru 1.39 3.99 -11.17; Ru 2.70 3.41 11.21; Ru -5.88 0.96 10.69; Ru -3.54 -0.01 11.73; Ru 0.35 2.45 12.26; Ru 1.31 -1.90 -12.32; Ru -4.51 0.58 -11.75; Ru -1.22 -0.89 12.60; Ru 4.86 0.58 -11.75; Ru -2.00 -3.43 12.26; Ru -3.37 -1.90 -12.32; Ru -1.03 3.99 -12.32; Ru 2.69 -3.43 12.26; Ru 5.83 -0.01 11.73; Ru 3.47 -0.89 12.60; Ru -2.05 1.60 -12.95; Ru 2.63 1.60 -12.95; Ru 0.29 -4.29 -12.95; Ru -5.90 -0.89 12.60"}, "run_times": ["relaxations with the learned potential PET-MAD, which propose the guest's sites, 3 runs (96 to 156 atoms): 112 to 189 s each on 16 vCPUs (AMD EPYC, Intel Xeon).", "r²SCAN relaxation, 3 runs (96 to 97 atoms): 82 to 1,043 s each on 8 vCPUs (AMD EPYC).", "r²SCAN single point, with a search for lower electronic states, in the DFT code (96 atoms): 746 s on 8 vCPUs (AMD EPYC).", "r²SCAN single point, with a search for lower electronic states, in the DFT code, 10 runs (96 to 157 atoms): 28 to 297 s each on one H100.", "PBEsol stresses of the perfect crystal, for its lattice, in the DFT code (2 atoms): 13 s on 16 vCPUs (AMD EPYC).", "PBEsol single point, with a search for lower electronic states, in the DFT code, 2 runs (96 atoms): 368 to 406 s each on 8 vCPUs (AMD EPYC).", "RPBE stresses of the perfect crystal, for its lattice, in the DFT code (2 atoms): 13 s on 16 vCPUs (AMD EPYC).", "RPBE single point, with a search for lower electronic states, in the DFT code, 2 runs (96 atoms): 480 to 486 s each on 8 vCPUs (AMD EPYC).", "r²SCAN relaxation, 6 runs (156 atoms): 169 to 1,449 s each on 16 vCPUs (AMD EPYC, AMD EPYC 9755, Intel Xeon).", "r²SCAN relaxation, in which at least one calculation stopped for want of memory, 3 runs: 564 to 2,310 s each on 16 vCPUs (AMD EPYC 9R45, Intel Xeon).", "r²SCAN relaxation, 2 runs (156 atoms): 568 to 1,607 s each on 32 vCPUs (AMD EPYC 9755, Intel Xeon).", "r²SCAN relaxation, 5 runs (156 to 157 atoms): 12 to 165 s each on one H100.", "r²SCAN single point, with a search for lower electronic states, in the DFT code (156 atoms): 1,504 s on 16 vCPUs (Intel Xeon).", "PBEsol single point, with a search for lower electronic states, in the DFT code, 4 runs (156 to 157 atoms): 28 to 45 s each on one H100.", "PBEsol single point, with a search for lower electronic states, in the DFT code (156 atoms): 548 s on 16 vCPUs (AMD EPYC).", "RPBE single point, with a search for lower electronic states, in the DFT code, 4 runs (156 to 157 atoms): 28 to 72 s each on one H100.", "RPBE single point, with a search for lower electronic states, in the DFT code (156 atoms): 1,135 s on 16 vCPUs (Intel Xeon).", "r²SCAN single point, with a search for lower electronic states, in the DFT code (156 atoms): 3,845 s on 32 vCPUs (Intel Xeon)."]}